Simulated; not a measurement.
{"property": "how strain changes a point defect's energies", "host": "4H-SiC", "formula": "SiC", "defect": "B on a site of Si paired with a vacancy of Si", "symbol": "B_Si–v_Si", "method": "Plane-wave PAW DFT, in a supercell of 400 sites with one k-point at Γ, Gaussian smearing of 0.01 eV and no symmetry, at 0 K and without vibrations, dispersion or spin–orbit coupling. Each charge starts from its own lowest site, structure and spin, which a search of many sites, rebonded shapes and random moves had found in r²SCAN and HSE06, without strain and with an older build. HSE06 relaxed the atoms to 0.005 eV/Å without strain, and to 0.01 at each strain of the series. DD-r²SCAN and r²SCAN each moved the atoms again, without strain. Each method has its own lattice and elastic constants, and its cutoff's middle is 390 eV in HSE06, 450 eV in DD-r²SCAN and 450 eV in r²SCAN. DD-r²SCAN is a dielectric-dependent global hybrid on r²SCAN, whose 15.1% of exact exchange is the inverse of r²SCAN's optical permittivity. G₀W₀ gives only the slope of the host's gap, on r²SCAN's orbitals and lattice and among 6×6×2 k-points. Each relaxed cell was searched for lower electronic states, with an open shell's net spin held. A strained one starts from the unstrained structure and magnetic order, so another form may come lower under strain. Dipoles come from the stress less the perfect supercell's, averaged over the defect's own symmetry. Charged formation energies have Kumagai and Oba's correction, with r²SCAN's static permittivity and its slope in the strain. Their dipoles take the band edge's own slope, in place of the program's estimated offset.", "known_error": "Against measurements, and as a share of their mean size, HSE06 missed the volumes of 12 dopants in Si, Ge, GaAs and diamond by 20% on average, the pressure shifts of 16 levels in Si, Ge, GaAs and InP by 19%, and the traceless dipoles of 6 defects in Si and diamond by 26%, with every clear sign right. Most of those levels' shifts are largely the band's own. No other host was checked, and so no oxide or nitride.", "definitions": "Strain and stress are positive in tension. The conventional cell's a lies along x and its b in the plane of x and y, and tensors are listed as xx, yy, zz, yz, xz and xy. The elastic dipole is minus the formation energy's slope in the strain, with the atoms' chemical potentials fixed. The relaxation volume is that energy's slope in the pressure, where 1 Å³ is 6.24 meV/GPa. It's the crystal's change of volume at a fixed number of sites. An atom's listed neighbours are only its nearest, and may leave out bonds that are over about a tenth longer. So these volumes and the series leave out the new site that a vacancy's atom may take elsewhere, which its formation volume and enthalpy would include. A charged defect's values depend on where its electrons go, and have the Fermi level tied to the valence band's top unless they name the conduction band. Where a strain splits either edge, dipoles and slopes take its mean, while the series takes the highest valence state and the lowest conduction one. Under biaxial strain the crystal is a film on the named plane with a free face, and under uniaxial stress a bar along the named direction with free sides, both by linear elasticity. Slopes are for the printed orientation under each equivalent plane or direction. The series takes at each sign the one that lowers the energy most, as if the defect could turn. Each charge is oriented and turned by itself, so the difference of two charges' printed slopes needn't be a level's. The values hold only for the printed form and its copies under the host's symmetry. Any form on an unlike site or along an unlike bond (basal instead of along c, or the reverse) wasn't strained, though it can lie close in energy and have slopes of the other sign.", "notes": ["At the charge -1: Another spin lay close in the search, so the spin is uncertain.", "At the charge -2: Another spin lay close in the search, so the spin is uncertain.", "At the charge -2: In the search this pair lay above its separated parts at every Fermi level, so it isn't bound, and would last only while they can't move.", "At the charge -3: Another spin lay close in the search, so the spin is uncertain.", "At the charge -3: In the search this pair lay above its separated parts at every Fermi level, so it isn't bound, and would last only while they can't move.", "By the search it can also take the charge -4 and 0, at which it wasn't strained."], "host_crystal": {"space_group": "P6_3mc", "a_b_c_Å": {"HSE06": [3.073, 3.073, 10.056], "DD-r²SCAN": [3.069, 3.069, 10.048], "r²SCAN": [3.078, 3.078, 10.077]}, "volume_per_atom_Å3": {"HSE06": 10.28, "DD-r²SCAN": 10.25, "r²SCAN": 10.33}, "bulk_modulus_GPa": {"HSE06": 233, "DD-r²SCAN": 235, "r²SCAN": 227}, "elastic_constants_in_HSE06_GPa": {"C11": 528, "C12": 115, "C13": 58, "C33": 577, "C44": 171, "C66": 207}, "band_gap_eV": {"HSE06": 3.15, "DD-r²SCAN": 3.51, "r²SCAN": 2.61}, "gap_under_pressure_meV_per_GPa": {"HSE06": 2.4, "DD-r²SCAN": 3.0, "r²SCAN": 2.2, "G₀W₀": 4.4}, "dipole_to_add_per_unit_charge_for_the_conduction_band_in_HSE06_eV": [-2.6, -2.6, 6.7, 0.0, 0.0, 0.0]}, "states": [{"charge": -1, "net_spin_μB": 0, "structure_in_HSE06": {"point_group_within_0.1_Å": "1", "in_words": "One B has 4 C at 1.65 to 1.77 Å, and lies on a site of Si, which in the perfect crystal has 4 neighbours at a mean 1.89 Å. A site of Si, which in the perfect crystal has 4 neighbours at a mean 1.89 Å, is empty, with 4 C at 2.06 to 2.15 Å from its middle. The host's other largest moves are C by 0.32 Å. The largest moments, in μB, are 0.55 on C, -0.55 on C, 0.53 on C and -0.52 on C.", "nearest_atoms_Å": ["B -1.55 0.00 0.00", "C -0.31 -0.89 -0.62", "C -1.54 1.65 -0.59", "C -2.99 -0.84 -0.59", "C -1.54 0.00 1.77", "C 1.55 1.94 -0.70", "C 1.55 -0.02 2.07", "C 3.26 -0.97 -0.69"]}, "Bader_charges_and_volumes_in_HSE06": "B +1.79 e and 3.1 Å³; the perfect host's C -2.87 e and 16.3 Å³; the perfect host's Si +2.87 e and 4.3 Å³", "elastic_dipole_eV": {"HSE06": [-1.9, -8.4, -2.1, -1.1, 0.6, 0.6], "DD-r²SCAN": [-1.7, -8.1, -1.7, -1.2, 0.6, 0.7], "r²SCAN": [-2.2, -8.9, -2.1, -1.2, 0.6, 0.6]}, "relaxation_volume_Å3": {"HSE06": -2.8, "DD-r²SCAN": -2.6, "r²SCAN": -3.1}, "relaxation_volume_with_the_Fermi_level_at_the_conduction_band_Å3": {"HSE06": -3.2, "DD-r²SCAN": -3.1, "r²SCAN": -3.4}, "slopes_of_the_formation_energy": {"meV_per_%_of_biaxial_strain": {"(0 0 1)": {"HSE06": 98, "DD-r²SCAN": 95, "r²SCAN": 106}}, "meV_per_%_of_strain_under_uniaxial_stress": {"[1 0 0]": {"HSE06": 0, "DD-r²SCAN": -1, "r²SCAN": 2}, "[1 1 0]": {"HSE06": 52, "DD-r²SCAN": 50, "r²SCAN": 56}, "[0 1 0]": {"HSE06": 65, "DD-r²SCAN": 65, "r²SCAN": 69}}}}, {"charge": -2, "net_spin_μB": 3, "structure_in_HSE06": {"point_group_within_0.04_Å": "1", "in_words": "One B has 4 C at 1.65 to 1.77 Å, and lies on a site of Si, which in the perfect crystal has 4 neighbours at a mean 1.89 Å. A site of Si, which in the perfect crystal has 4 neighbours at a mean 1.89 Å, is empty, with 4 C at 2.01 to 2.16 Å from its middle. The host's other largest moves are C by 0.32 Å. The largest moments, in μB, are 0.56 on C, 0.48 on C, 0.47 on C and 0.42 on C.", "nearest_atoms_Å": ["B 1.55 0.00 0.00", "C 0.31 -0.90 -0.63", "C 1.53 1.66 -0.58", "C 3.00 -0.84 -0.59", "C 1.54 0.00 1.77", "C -1.56 1.91 -0.67", "C -3.20 -0.94 -0.66", "C -1.56 0.00 2.03"]}, "Bader_charges_and_volumes_in_HSE06": "B +1.79 e and 3.2 Å³", "elastic_dipole_eV": {"HSE06": [-4.8, -9.5, -1.0, -0.1, -1.0, -1.3], "DD-r²SCAN": [-4.6, -9.4, -0.4, -0.2, -1.0, -1.3], "r²SCAN": [-4.9, -9.4, -0.5, -0.2, -1.0, -1.3]}, "relaxation_volume_Å3": {"HSE06": -3.5, "DD-r²SCAN": -3.3, "r²SCAN": -3.5}, "relaxation_volume_with_the_Fermi_level_at_the_conduction_band_Å3": {"HSE06": -4.2, "DD-r²SCAN": -4.2, "r²SCAN": -4.2}, "slopes_of_the_formation_energy": {"meV_per_%_of_biaxial_strain": {"(0 0 1)": {"HSE06": 141, "DD-r²SCAN": 139, "r²SCAN": 142}}, "meV_per_%_of_strain_under_uniaxial_stress": {"[1 0 0]": {"HSE06": 27, "DD-r²SCAN": 27, "r²SCAN": 30}, "[1 1 0]": {"HSE06": 83, "DD-r²SCAN": 83, "r²SCAN": 84}, "[0 1 0]": {"HSE06": 56, "DD-r²SCAN": 56, "r²SCAN": 57}}}}, {"charge": -3, "net_spin_μB": 2, "structure_in_HSE06": {"point_group_within_0.04_Å": "1", "in_words": "One B has 4 C at 1.65 to 1.77 Å, and lies on a site of Si, which in the perfect crystal has 4 neighbours at a mean 1.88 Å. A site of Si, which in the perfect crystal has 4 neighbours at a mean 1.88 Å, is empty, with 4 C at 2.03 to 2.19 Å from its middle. The host's other largest moves are C by 0.35 Å. The largest moments, in μB, are 0.56 on C, 0.53 on C and 0.12 on C.", "nearest_atoms_Å": ["B -0.77 -1.34 0.01", "C 0.62 -0.75 -0.65", "C -2.20 -0.50 -0.59", "C -0.77 -1.33 1.76", "C -0.78 -3.01 -0.59", "C 0.76 1.34 2.02", "C 2.44 2.31 -0.70", "C -0.92 2.32 -0.69"]}, "Bader_charges_and_volumes_in_HSE06": "B +1.80 e and 3.1 Å³", "elastic_dipole_eV": {"HSE06": [-9.4, -5.2, 6.7, 0.0, 0.4, 1.7], "DD-r²SCAN": [-9.2, -5.2, 7.1, 0.0, 0.4, 1.8], "r²SCAN": [-10.1, -5.7, 7.1, -0.1, 0.4, 1.6]}, "relaxation_volume_Å3": {"HSE06": -1.8, "DD-r²SCAN": -1.6, "r²SCAN": -2.0}, "relaxation_volume_with_the_Fermi_level_at_the_conduction_band_Å3": {"HSE06": -2.9, "DD-r²SCAN": -3.1, "r²SCAN": -3.1}, "slopes_of_the_formation_energy": {"meV_per_%_of_biaxial_strain": {"(0 0 1)": {"HSE06": 160, "DD-r²SCAN": 157, "r²SCAN": 170}}, "meV_per_%_of_strain_under_uniaxial_stress": {"[1 0 0]": {"HSE06": 89, "DD-r²SCAN": 87, "r²SCAN": 94}, "[1 1 0]": {"HSE06": 33, "DD-r²SCAN": 32, "r²SCAN": 38}, "[0 1 0]": {"HSE06": 69, "DD-r²SCAN": 69, "r²SCAN": 72}}}}], "levels": [{"transition": "(-1/-2)", "above_the_valence_band_eV": {"HSE06": 1.77, "DD-r²SCAN": 1.96, "r²SCAN": 1.38}, "growth_of_its_distance_from_the_valence_band_meV_per_GPa": {"HSE06": -4, "DD-r²SCAN": -4, "r²SCAN": -2}, "growth_of_its_distance_from_the_conduction_band_meV_per_GPa": {"HSE06": 6, "DD-r²SCAN": 7, "r²SCAN": 5}}, {"transition": "(-2/-3)", "notes": ["These charges' lowest forms are different centres, on unlike sites, along unlike axes or with their parts exchanged. So this level and its shifts hold only if the defect can move from one to the other."], "above_the_valence_band_eV": {"HSE06": 2.69, "DD-r²SCAN": 2.87, "r²SCAN": 2.29}, "growth_of_its_distance_from_the_valence_band_meV_per_GPa": {"HSE06": 10, "DD-r²SCAN": 10, "r²SCAN": 9}, "growth_of_its_distance_from_the_conduction_band_meV_per_GPa": {"HSE06": -8, "DD-r²SCAN": -7, "r²SCAN": -7}}], "agreement_of_the_methods": "Each of the defect's volumes and slopes has 3 methods. Of the 21 that aren't close to zero, they agree on every sign, and their range is a median 9% of the largest size. They agree on the order of the charges' volumes.", "series_in_HSE06": {"hydrostatic_pressure": {"volume_change_%": [-1.5, 0.0, 1.5], "pressure_GPa": [3.6, 0.0, -3.38], "band_gap_eV": [3.154, 3.146, 3.137], "charge_-1": {"change_in_formation_energy_meV": [-72, 0, 53], "mean_distance_from_B_to_its_4_nearest_C_Å": [1.725, 1.736, 1.746], "mean_distance_from_an_empty_site_of_Si_to_its_neighbours_Å": [2.064, 2.091, 2.119]}, "charge_-2": {"change_in_formation_energy_meV": [-86, 0, 68], "mean_distance_from_B_to_its_4_nearest_C_Å": [1.728, 1.739, 1.749], "mean_distance_from_an_empty_site_of_Si_to_its_neighbours_Å": [2.029, 2.056, 2.082]}, "charge_-3": {"change_in_formation_energy_meV": [-50, 0, 32], "mean_distance_from_B_to_its_4_nearest_C_Å": [1.723, 1.733, 1.744], "mean_distance_from_an_empty_site_of_Si_to_its_neighbours_Å": [2.058, 2.086, 2.113]}, "(-1/-2)_above_the_valence_band_eV": [1.751, 1.766, 1.781], "(-2/-3)_between_different_centres_above_the_valence_band_eV": [2.722, 2.686, 2.65]}, "biaxial_strain_on_(0 0 1)": {"strain_%": [-2.0, -1.0, 0.0, 1.0, 2.0], "stress_GPa": [-13.71, -6.58, 0.0, 6.06, 11.62], "volume_change_per_unit_strain": 1.8, "band_gap_eV": [2.986, 3.073, 3.146, 3.145, 3.042], "rise_of_the_valence_top_beyond_its_mean_slope_meV": [14, 3, 0, 62, 158], "charge_-1": {"change_in_formation_energy_meV": [-323, -129, 0, 12, -54], "mean_distance_from_B_to_its_4_nearest_C_Å": [1.713, 1.725, 1.736, 1.747, 1.759], "mean_distance_from_an_empty_site_of_Si_to_its_neighbours_Å": [2.023, 2.058, 2.091, 2.124, 2.156]}, "charge_-2": {"change_in_formation_energy_meV": [-411, -173, 0, -5, -120], "mean_distance_from_B_to_its_4_nearest_C_Å": [1.717, 1.728, 1.739, 1.75, 1.761], "mean_distance_from_an_empty_site_of_Si_to_its_neighbours_Å": [1.992, 2.024, 2.056, 2.087, 2.118]}, "charge_-3": {"change_in_formation_energy_meV": [-492, -204, 0, -52, -259], "mean_distance_from_B_to_its_4_nearest_C_Å": [1.712, 1.723, 1.733, 1.744, 1.756], "mean_distance_from_an_empty_site_of_Si_to_its_neighbours_Å": [2.011, 2.048, 2.086, 2.122, 2.158]}, "(-1/-2)_above_the_valence_band_eV": [1.677, 1.722, 1.766, 1.749, 1.7], "(-2/-3)_between_different_centres_above_the_valence_band_eV": [2.606, 2.656, 2.686, 2.639, 2.548]}, "uniaxial_stress_along_[1 0 0]_unless_another_is_named": {"strain_%": [-1.0, 0.0, 1.0], "stress_GPa": [-5.12, 0.0, 4.87], "volume_change_per_unit_strain": 0.71, "band_gap_eV": [3.04, 3.146, 3.068], "rise_of_the_valence_top_beyond_its_mean_slope_meV": [55, 0, 50], "charge_-1": {"direction": ["[0 1 0]", null, "[1 0 0]"], "change_in_formation_energy_meV": [-133, 0, -57], "mean_distance_from_B_to_its_4_nearest_C_Å": [1.731, 1.736, 1.739], "mean_distance_from_an_empty_site_of_Si_to_its_neighbours_Å": [2.078, 2.091, 2.104]}, "charge_-2": {"direction": ["[1 1 0]", null, "[1 0 0]"], "change_in_formation_energy_meV": [-204, 0, -79], "mean_distance_from_B_to_its_4_nearest_C_Å": [1.734, 1.739, 1.741], "mean_distance_from_an_empty_site_of_Si_to_its_neighbours_Å": [2.044, 2.056, 2.069]}, "charge_-3": {"direction": ["[1 0 0]", null, "[1 1 0]"], "change_in_formation_energy_meV": [-269, 0, -125], "mean_distance_from_B_to_its_4_nearest_C_Å": [1.728, 1.733, 1.736], "mean_distance_from_an_empty_site_of_Si_to_its_neighbours_Å": [2.072, 2.086, 2.101]}, "(-1/-2)_above_the_valence_band_eV": [1.695, 1.766, 1.744], "(-2/-3)_between_different_centres_above_the_valence_band_eV": [2.621, 2.686, 2.641]}}, "run_times": ["HSE06 relaxation and search for lower states of the perfect supercell, in the DFT code (400 atoms): 36 s on one H200.", "HSE06 relaxation and search for lower states, in the DFT code, 3 runs (399 atoms): 35 to 49 s each on one H100.", "HSE06 relaxations and searches for lower states under strain of the perfect supercell, in the DFT code, 4 runs (400 atoms): 63 to 113 s each on one H200.", "HSE06 relaxations and searches for lower states under strain, in the DFT code, 3 runs (399 atoms): 192 to 213 s each on one H100.", "HSE06 relaxations and searches for lower states under strain of the perfect supercell, in the DFT code (400 atoms): 61 s on one H100.", "DD-r²SCAN relaxation and search for lower states of the perfect supercell, in the DFT code (400 atoms): 45 s on one H100.", "DD-r²SCAN relaxation and search for lower states, in the DFT code, 3 runs (399 atoms): 46 to 56 s each on one H100.", "r²SCAN relaxation and search for lower states of the perfect supercell, in the DFT code (400 atoms): 122 s on 16 vCPUs (AMD EPYC).", "r²SCAN relaxation and search for lower states, in the DFT code, 3 runs (399 atoms): 340 to 614 s each on 16 vCPUs (AMD EPYC 9755)."]}